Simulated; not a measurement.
{"series": "On surfaces of AlF₃, a metal atom takes 2 PEt₃", "what_changes": "the face or the site", "about": "These values are gathered from the members' own records, and the series may have further members that aren't given here. A pair of members is compared in the methods that have both. The methods disagree on it if two put it in opposite orders, each by more than any stated margin, and it's otherwise too close to tell if one is within that margin. Signs are counted likewise. A percentage is null where the mean size is within the margin. Agreement between methods doesn't show that they're right.", "quantities": [{"quantity": "the energy of the whole removal from this site, in eV", "methods_and_checks": ["A model of a step in thermal atomic layer etching. Materials and reagents are varied systematically, so this pair needn't be a known or workable etch. Each value is the energy of its equation's right side less the left, so a large positive one is a very unfavourable step. What isn't in square brackets is a gas. Each gas is the one written molecule, though some would condense or form dimers, as those of Al and Ga do strongly. Plane-wave PAW DFT, with no zero-point terms. Learned potentials proposed the structures, r²SCAN+rVV10 converged them, and any other method is a single point on those. RPBE has no dispersion term, so can put a state that dispersion binds, as it does a large adsorbed molecule, far too high. This sort of step hasn't been checked against measurements on surfaces. With two or more ligands on the atom, one search alone can miss a far lower form. "], "members": [{"member": "α-AlF₃(01-12) at its fivefold site", "note": "[surface] + 2 PEt₃ → [vacancy] + AlF₃(PEt₃)₂. In r²SCAN+rVV10 the vacancy can heal by 0.7 eV.", "r²SCAN+rVV10": 3.22, "HSE06-D3(BJ)": 2.81, "rev-vdW-DF2": 2.58, "RPBE": 1.69, "ωB97M-V": 3.19}, {"member": "α-AlF₃(01-12) at its sixfold site", "note": "[surface] + 2 PEt₃ → [vacancy] + AlF₃(PEt₃)₂. In r²SCAN+rVV10 the vacancy can heal by 0.8 eV.", "r²SCAN+rVV10": 3.29, "HSE06-D3(BJ)": 2.88, "rev-vdW-DF2": 2.63, "RPBE": 1.77, "ωB97M-V": 3.25}, {"member": "α-AlF₃(01-12) with one added AlF₃ unit", "note": "[surface] + 2 PEt₃ → [vacancy] + AlF₃(PEt₃)₂.", "r²SCAN+rVV10": 1.04, "HSE06-D3(BJ)": 0.77, "rev-vdW-DF2": 0.67, "RPBE": 0.27, "ωB97M-V": 1.04}], "agreement": {"margin": 0.03, "all methods but RPBE": {"on_each_member's_sign": {"agree": 3, "disagree": 0}, "on_each_pair's_order": {"agree": 3, "disagree": 0}}, "all methods": {"on_each_member's_sign": {"agree": 3, "disagree": 0}, "on_each_pair's_order": {"agree": 3, "disagree": 0}}, "HSE06-D3(BJ) against r²SCAN+rVV10": {"on_each_member's_sign": {"agree": 3, "disagree": 0}, "on_each_pair's_order": {"agree": 3, "disagree": 0}, "mean_difference": -0.363, "mean_absolute_difference_as_percent_of_the_mean_size": 14.4, "mean_absolute_difference_in_changes_between_members_as_percent_of_their_mean_size": 6.2}, "rev-vdW-DF2 against r²SCAN+rVV10": {"on_each_member's_sign": {"agree": 3, "disagree": 0}, "on_each_pair's_order": {"agree": 3, "disagree": 0}, "mean_difference": -0.557, "mean_absolute_difference_as_percent_of_the_mean_size": 22.1, "mean_absolute_difference_in_changes_between_members_as_percent_of_their_mean_size": 12.9}, "ωB97M-V against r²SCAN+rVV10": {"on_each_member's_sign": {"agree": 3, "disagree": 0}, "on_each_pair's_order": {"agree": 3, "disagree": 0}, "mean_difference": -0.0233, "mean_absolute_difference_as_percent_of_the_mean_size": 0.9, "mean_absolute_difference_in_changes_between_members_as_percent_of_their_mean_size": 1.8}, "RPBE against r²SCAN+rVV10": {"on_each_member's_sign": {"agree": 3, "disagree": 0}, "on_each_pair's_order": {"agree": 3, "disagree": 0}, "mean_difference": -1.27, "mean_absolute_difference_as_percent_of_the_mean_size": 50.6, "mean_absolute_difference_in_changes_between_members_as_percent_of_their_mean_size": 33.8}}}]}